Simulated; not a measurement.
{"formula": "FrCuSb2S4", "space_group": "C2/c", "property": "Bader charges", "method": {"name": "r²SCAN+rVV10, with Bader's analysis of the density", "program": "our DFT code", "known_error": "In our tests on over 100 crystals, our DFT code's and VASP's mean charges of an element differed by 0.01 e in the median, and by about 0.3 e at most, in perchlorates, where our DFT code's match a calculation with all the electrons."}, "notes": ["A Bader charge is not an oxidation state: in a salt it's usually smaller, and in an alloy it also counts how the atoms share the space.", "Our own script averages the atoms' charges, and gives any maximum of the density on a bond between two like atoms of a non-metal or metalloid to those atoms.", "The values leave out spin–orbit coupling.", "The remaining notes are on the crystal's structure and ground state.", "Nearly all the compounds of Fr from which the hull is built are copies of like elements' compounds, so a missing competing phase is likelier than usual.", "r²SCAN+rVV10 puts Cu's and Ag's filled d levels too high, so such a compound's gap is typically 0.6 to 1.1 eV too narrow, and can close."], "structure": {"cell": {"a": 7.697, "b": 11.099, "c": 10.761, "beta": 104.68}, "sites": [["Fr", "4e", 0, 0.0057, 0.25], ["Cu", "4e", 0, 0.384, 0.25], ["Sb", "8f", 0.0435, 0.3465, 0.9257], ["S", "8f", 0.1817, 0.4541, 0.4336], ["S", "8f", 0.1817, 0.2656, 0.1392]], "relaxed_in": "r²SCAN+rVV10", "starting_structure": "a guess, made by putting other elements into another crystal's structure, with its cell estimated from like compounds, by learned potentials and a fit to DFT's volumes"}, "values": {"mean_charges_e": {"Fr": 0.83, "Cu": 0.52, "Sb": 1.15, "S": -0.91}, "mean_basin_volumes_Å3": {"Fr": 39.7, "Cu": 14.8, "Sb": 25.8, "S": 29.1}}, "ground_state": {"method": "r²SCAN+rVV10", "program": "our DFT code", "energy_above_hull_meV_per_atom": 9, "magnetic_order": "none"}, "run_times": {"this_property": ["Our DFT code, r²SCAN+rVV10 single point with Bader charges (16 atoms, 96 k-points): 13 s on 16 vCPUs (AMD EPYC)."]}}